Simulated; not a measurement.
{"formula": "RuAs4", "space_group": "P-1", "property": "orbital make-up of the electronic states", "method": {"name": "r²SCAN, with Löwdin's projections of the states", "program": "our DFT code", "known_error": "In our tests on 61 crystals, our DFT code and VASP agreed within 0.05 eV on a centre and 1 point on a share nine times in ten, but another choice of orbitals often changes a share by 10 to 60% of itself, and typically moves a centre by 0.1 eV, or by 0.3 for an early metal's d and 0.7 for a metal's p."}, "notes": ["Our DFT code projects the states on free atoms' orbitals, made orthogonal by Löwdin's method, and our own script averages over energy, so counts and shares are approximate.", "A shell's centre is the mean energy of the middle 80% of its filled states, over all its element's atoms, and its marks are the means around their 10% and 90% points. Its count includes its share of the bonds, so a formally empty shell has one too.", "Energies are from the valence-band top, and states are counted down to −12 eV, or −17 for As 4s and As 4p. A shell may have gaps between its marks, so its centre is a mean and needn't be a level. Weight in a distant band can pull a mark far out, and the centre too.", "The shares of the highest filled and the lowest empty state are means over any states that are degenerate with them. Those within 0.3 eV can differ, since a flatter band nearby can outweigh that state.", "The rest of the states lies in shells that aren't named, such as most elements' outer s, or in no orbital, as between the atoms. Most metals' empty p shells aren't projected on, so their neighbours' counts and shares take in part of that weight."], "structure": {"cell": {"a": 5.067, "b": 7.607, "c": 8.086, "alpha": 110.53, "beta": 90.6, "gamma": 100.81}, "sites": [["Ru", "1a", 0, 0, 0], ["Ru", "2i", 0.0603, 0.6221, 0.3287], ["As", "2i", 0.1585, 0.1626, 0.7861], ["As", "2i", 0.1892, 0.7034, 0.8757], ["As", "2i", 0.2623, 0.4266, 0.4538], ["As", "2i", 0.3295, 0.9079, 0.5578], ["As", "2i", 0.3859, 0.1628, 0.2242], ["As", "2i", 0.3962, 0.6304, 0.1074]], "relaxed_in": "r²SCAN", "starting_structure": "a guess, made by putting other elements into another crystal's structure, and relaxing or resizing it with learned potentials"}, "values": {"filled_shells": {"Ru 4d": {"electrons_per_atom": 7.4, "centre_eV": -2.09, "lower_mark_eV": -4.8, "upper_mark_eV": -0.6}, "As 4s": {"electrons_per_atom": 1.6, "centre_eV": -11.19, "lower_mark_eV": -14.1, "upper_mark_eV": -5.9}, "As 4p": {"electrons_per_atom": 3.3, "centre_eV": -3.79, "lower_mark_eV": -8.8, "upper_mark_eV": -1.1}}, "shares_within_0.3_eV_of_the_valence_band_top_percent": {"Ru 4d": 51, "As 4p": 43, "As 4s": 3, "the rest": 3}, "shares_within_0.3_eV_of_the_conduction_band_bottom_percent": {"Ru 4d": 44, "As 4p": 33, "As 4s": 19, "the rest": 4}, "shares_of_the_highest_filled_state_percent": {"As 4p": 55, "Ru 4d": 39, "As 4s": 3, "the rest": 3}, "shares_of_the_lowest_empty_state_percent": {"Ru 4d": 45, "As 4p": 31, "As 4s": 21, "the rest": 3}}, "ground_state": {"method": "r²SCAN", "program": "our DFT code", "energy_above_hull_meV_per_atom": 30, "magnetic_order": "none"}, "notes_on_the_results": {"notes": ["The remaining notes are on the crystal's structure and ground state.", "At its size, the gap in r²SCAN is typically 20 to 40% too narrow, by our tests, and can be under half the real one."]}, "run_times": {"this_property": ["Our DFT code, r²SCAN single point with density of states (15 atoms, 120 k-points, 704-point k-mesh for the density of states): 1.9 min on 16 vCPUs (Intel Xeon)."]}}